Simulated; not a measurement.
{"capacitor": "A film of tetragonal (P4₂/nmc) ZrO₂ (100), 8 cation planes thick, at the polar bulk's lattice, between Ni(001) electrodes", "model": "It's a periodic stack at 0 K, which starts as one domain with abrupt, coherent interfaces, though the search may move their outermost anions. One slab of the electrode joins the film's top to the next image's bottom, which shorts the capacitor. The cell's area is 53.3 Å², each plane has 4 of the film's cations, and the electrodes are strained onto it. Below, the bulk is a crystal that is held at the film's lattice in the plane, and relaxed across it. Unless a change is named, the film starts stoichiometric, with each face ending in half of a plane of O, one for each outermost cation. The face's indices are those of the fluorite's cube, and the fourfold axis lies in the plane, along the polar bulk's long axis. Polarisation is counted from the cubic fluorite's, with every O kept between its two planes of cations.", "method": "Plane-wave PAW DFT in VASP 6.6.1 at 520 eV, with 4 irreducible k-points, Gaussian smearing of 0.15 eV and collinear spin. For each face the learned potential PET-MAD proposed structures, from a basin-hopping search of the registry and the outermost atoms' places, at one orientation of the electrode. Where it found several low ones, they were ranked by three DFT steps each, in a film of 6 cation planes whose middle was held as in the bulk. The whole stack's atoms and its third cell vector were then relaxed in r²SCAN+rVV10, with PET-MAD proposing the steps. Every other method is a single point on that structure. A barrier is the distance from the Fermi level to the film's band edge, extrapolated to its outermost cations along the straight line of the electrostatic potential at its middle's atoms, whose slope is the field. In a polar (001) fluorite that line is fitted with a tail from each face, which falls to 31% a plane, so its field is the one that the middle would have without the faces' distortions. r²SCAN+rVV10's edges are those of a crystal that repeats the film's middle, on a Γ-centred mesh and without spin–orbit coupling. Each other method's edges are those, moved by its difference from r²SCAN+rVV10 in the bulk. r²SCAN+rVV10, PBEsol, LDA and RPBE, whose gaps are too small, are each self-consistent in the whole stack. The values with HSE06's edges keep r²SCAN+rVV10's potential and Fermi level in the stack. The polarisation is the Berry phase of the crystal that repeats the middle, and the displacement field adds the electrons' response to the film's field, by PBEsol's optical permittivity. A layer's offset is null where it lacks a fifth or more of the bulk's anions. A contact is a pair within 1.2 times the sum of its covalent radii, and isn't a bond where anions lie between two metals.", "known_errors": "These ideal interfaces miss our marks against measured ones, which are rough, oxidised and full of defects. Our 52 barriers with HSE06's edges are a mean of 0.6 eV (28%) off, counting three that we couldn't calculate as wholly wrong, and their changes between electrodes 0.47 eV (94%), with 71% of signs right. In GaN the Fermi level always came out too near the valence band, by up to 1.2 eV. In our own tests, HSE06 in the whole stack differed from its edges alone by a mean of 0.15 eV, and by up to 0.7 (25%). An electrode twice as thick moved two stacks' barriers by up to 0.07 eV (3%), and Quantum ESPRESSO matched VASP's PBEsol barriers to a mean of 0.01 eV (under 1%). These energies have no measured values to be checked against. Faces of nearly the same energy can have very different barriers, and the search can miss a lower one. Between HfO₂, Hf₀.₅Zr₀.₅O₂ and ZrO₂ on one electrode, beyond the usual shift between those films, 30% of the barriers differed by over 0.25 eV (14% of their mean), and the worst by 2.5 eV, which can reverse the change on switching. So such a difference may come from the face that was found, and not from the film or electrode.", "numerical_checks": "The relaxation took 6 DFT points, and left a largest force of 0.017 eV/Å. A finer k-mesh moves PBEsol's barriers by up to 0.000 eV (0.0% of its gap), and the voltage across the film from 0.004 to 0.004 V.", "the_film's_bulk": {"lattice": "held at the film's in the plane", "atoms_in_its_cell": 12, "that_cell's_r²SCAN+rVV10_edges_A": [5.269, 5.059, 5.077], "angles_deg": [90.0, 90.0, 90.0], "gaps_eV": {"r²SCAN+rVV10": 4.65, "PBEsol": 4.06, "LDA": 4.02, "RPBE": 4.16, "TASK": 5.35, "HSE06": 5.77}, "the_polar_phase's_r²SCAN+rVV10_polarisation_across_the_film_uC_per_cm2": 54.3, "its_PBEsol_optical_permittivity": 5.43}, "the_electrodes": {"crystal": "fcc Ni", "face": "Ni(001)", "r²SCAN+rVV10_bulk_a_b_c_A": [3.469, 3.469, 3.469], "principal_strains_to_fit_the_film_percent": [1.3, -2.8], "atomic_planes": 6, "atoms_in_its_first_plane": {"Ni": 9}}, "against_the_polar_film": {"about": "Both capacitors have the same atoms and the polar bulk's lattice in the plane, and each has its own lowest interfaces.", "this_film": "It stays tetragonal.", "the_polar_film": "It stays polar, with 108% of the bulk's polarisation across its middle.", "energy_over_the_polar_capacitor_meV_per_formula_unit": {"r²SCAN+rVV10": 54.0, "PBEsol": 55.0, "LDA": 49.0, "RPBE": 60.0, "the_methods_agree_in_sign": "yes", "PBEsol_on_a_finer_k-mesh": 56.0}, "the_same_for_the_bulk_crystals_in_that_plane_meV_per_formula_unit": {"r²SCAN+rVV10": 33.0, "PBEsol": 36.0, "LDA": 33.0, "RPBE": 43.0}, "what_the_two_interfaces_and_the_field_add_to_that_difference_J_per_m2": {"r²SCAN+rVV10": 0.2, "PBEsol": 0.18, "LDA": 0.16, "RPBE": 0.17}}, "the_film": {"outcome": "It stays tetragonal.", "between_the_outermost_cation_planes_A": 17.66, "barriers_at_the_bottom_and_top_eV": {"HSE06's edges on r²SCAN+rVV10's line-up": {"for_electrons": [1.42, 1.42], "for_holes": [4.34, 4.34]}, "r²SCAN+rVV10": {"for_electrons": [0.99, 1.0], "for_holes": [3.65, 3.64]}, "PBEsol": {"for_electrons": [0.88, 0.88], "for_holes": [3.17, 3.17]}, "LDA": {"for_electrons": [0.85, 0.86], "for_holes": [3.16, 3.15]}, "RPBE": {"for_electrons": [0.9, 0.9], "for_holes": [3.25, 3.24]}, "PBEsol_on_a_finer_k-mesh": {"for_electrons": [0.88, 0.88], "for_holes": [3.17, 3.17]}}, "upward_field_in_the_film_MV_per_cm": {"r²SCAN+rVV10": 0.0, "PBEsol": 0.0, "LDA": 0.0, "RPBE": 0.0}, "r²SCAN+rVV10_in_the_middle": {"upward_polarisation_of_its_structure_at_no_field_uC_per_cm2": 0.0, "upward_displacement_field_uC_per_cm2": 0.1, "strain_across_the_film_percent": 0.1}, "r²SCAN+rVV10_cation_planes_from_the_bottom": {"height_A": [0.0, 2.46, 5.01, 7.56, 10.1, 12.65, 15.2, 17.66], "cations'_offset_above_their_layer's_anions_A": [null, -0.01, 0.0, 0.0, 0.0, 0.0, 0.01, null], "that_offset_in_the_bulk_A": [0.0, 0.0, 0.0, 0.0, 0.0, 0.0, 0.0, 0.0], "states_at_the_Fermi_level_per_eV_and_cation": [0.064, 0.0054, 0.00058, 8.7e-05, 8.6e-05, 0.00057, 0.0054, 0.064], "cations'_mean_Bader_charge_e": [2.49, 2.68, 2.68, 2.68, 2.68, 2.68, 2.68, 2.49]}, "r²SCAN+rVV10_interfaces": {"bottom": {"outermost_cations_to_the_electrode's_first_plane_A": 2.59, "that_plane's_buckling_A": 0.26, "outermost_non-metals'_heights_beyond_those_cations_A": {"O": [1.05, 1.06, 1.08, 1.08]}, "contacts_from_the_film_to_the_electrode": [{"pair": "O–Ni", "per_nm2": 15.0, "shortest_and_mean_A": [1.93, 1.98]}, {"pair": "Zr–Ni", "per_nm2": 26.3, "shortest_and_mean_A": [2.72, 3.15]}], "Bader_charge_of_the_electrode's_nearer_half_e_per_nm2": 1.01, "outermost_non-metals'_mean_Bader_charges_e": {"O": -1.25}, "mean_moment_in_the_electrode's_first_plane_muB": 0.73, "search": "PET-MAD relaxed 192 structures, and DFT tried 4. In J/m² over the chosen one they had 0.04, 0.00, 0.09, 0.02 in r²SCAN+rVV10, roughly, and -0.04, 0.00, 0.02, 0.02 on PET-MAD."}, "top": {"outermost_cations_to_the_electrode's_first_plane_A": 2.58, "that_plane's_buckling_A": 0.25, "outermost_non-metals'_heights_beyond_those_cations_A": {"O": [1.04, 1.06, 1.08, 1.08]}, "contacts_from_the_film_to_the_electrode": [{"pair": "O–Ni", "per_nm2": 15.0, "shortest_and_mean_A": [1.93, 1.98]}, {"pair": "Zr–Ni", "per_nm2": 28.1, "shortest_and_mean_A": [2.72, 3.17]}], "Bader_charge_of_the_electrode's_nearer_half_e_per_nm2": 1.0, "outermost_non-metals'_mean_Bader_charges_e": {"O": -1.25}, "mean_moment_in_the_electrode's_first_plane_muB": 0.73, "search": "PET-MAD relaxed 192 structures, and DFT tried 4. In J/m² over the chosen one they had 0.04, 0.00, 0.02, 0.05 in r²SCAN+rVV10, roughly, and -0.04, 0.00, 0.02, 0.02 on PET-MAD."}}, "r²SCAN+rVV10_structure": {"formula": "O64Zr32Ni54", "cell_A": [[5.269, 5.059, 0.0], [-5.269, 5.059, 0.0], [0.884, 1.644, 31.601]], "only_these_atoms_are_printed": "those from 0.7 Å inside the outermost cations' planes to 3.7 Å outside", "atoms_x_y_z_A": "Ni -0.87 8.44 -2.70; Ni 0.83 6.79 -2.70; Ni -2.67 6.78 -2.60; Ni -4.43 5.13 -2.60; Ni -0.86 5.02 -2.60; Ni -2.61 3.38 -2.59; Ni 0.85 3.35 -2.53; Ni -0.87 1.76 -2.52; Ni 2.62 5.09 -2.43; O -3.71 4.08 -1.08; O -1.57 6.07 -1.08; O 3.66 4.09 -1.06; O 1.56 6.09 -1.05; Zr 0.00 10.02 -0.02; Zr -2.51 7.61 0.00; Zr -0.02 5.20 0.00; Zr 2.49 7.61 0.02; Zr 0.13 2.51 17.64; Zr -0.13 7.57 17.65; Zr 2.65 4.92 17.66; Zr -2.64 5.16 17.68; O 1.06 4.04 18.70; O -1.04 6.03 18.71; O -4.21 6.03 18.74; O 4.19 4.05 18.74; Ni 0.00 5.04 20.09; Ni 1.77 6.78 20.18; Ni -1.78 3.31 20.18; Ni 3.47 5.10 20.25; Ni -0.04 1.68 20.25; Ni 0.02 8.40 20.26; Ni -3.49 4.98 20.26; Ni -1.79 6.74 20.35; Ni 1.79 3.33 20.35"}}, "run_times": ["r²SCAN+rVV10 relaxation of the film's bulk crystal in VASP, 2 runs (12 atoms): 286 to 608 s each on 32 vCPUs (AMD EPYC).", "r²SCAN+rVV10, PBEsol, LDA, RPBE, TASK band edges of the film's bulk crystal in VASP, 2 runs (12 atoms): 91 to 92 s each on 32 vCPUs (AMD EPYC).", "HSE06 band edges of the film's bulk crystal in VASP, 2 runs (12 atoms): 2,387 to 3,294 s each on 32 vCPUs (AMD EPYC).", "r²SCAN+rVV10 Berry phases and PBEsol optical permittivity of the film's bulk crystal in VASP (12 atoms): 736 s on 32 vCPUs (AMD EPYC).", "r²SCAN+rVV10 relaxation of an electrode's bulk crystal in VASP (4 atoms): 412 s on 16 vCPUs (AMD EPYC).", "search for an interface's structure with the learned potential PET-MAD, 4 runs (102 atoms): 444 to 663 s each on 32 vCPUs (AMD EPYC, Intel Xeon).", "first relaxation of a capacitor with the learned potential PET-MAD, 16 runs (126 to 150 atoms): 12 to 19 s each on 8 vCPUs (AMD EPYC, Intel Xeon).", "r²SCAN+rVV10 relaxation of a capacitor in VASP, with steps from PET-MAD, 16 runs (126 to 150 atoms): 6,055 to 17,162 s each on 32 vCPUs (AMD EPYC, Intel Xeon).", "r²SCAN+rVV10 single point of a capacitor in VASP, with Bader charges by critic2, 2 runs (150 atoms): 5,635 to 7,434 s each on 32 vCPUs (AMD EPYC).", "PBEsol, LDA, RPBE single points of a capacitor in VASP, 2 runs (150 atoms): 7,306 to 8,938 s each on 32 vCPUs (AMD EPYC, Intel Xeon).", "PBEsol single point of a capacitor in VASP, 2 runs (150 atoms): 5,007 to 6,325 s each on 32 vCPUs (AMD EPYC, Intel Xeon).", "single points of a capacitor in VASP, with no result, 2 runs: 6,113 to 6,572 s each on 32 vCPUs (AMD EPYC).", "r²SCAN+rVV10 band edges and Berry phase of a crystal that repeats the film's middle in VASP, 2 runs (12 atoms): 98 to 112 s each on 32 vCPUs (AMD EPYC)."]}